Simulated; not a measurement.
{"formula": "KAlCr2O8", "space_group": "P-3m1", "property": "band gap", "method": {"name": "HSE06, without phonons or spin–orbit coupling, but for the values that name the coupling", "program": "dft", "known_error": "We have no test on chromates, and in our tests on 35 oxides of other early transition metals with wide gaps, HSE06 lay 1.0 eV above the measured edge of absorption on average."}, "notes": ["The chromate ion also absorbs light below this gap, by an excitation within the ion, so the gap is no edge of absorption."], "structure": {"cell": {"a": 5.314, "c": 7.139}, "sites": [["K", "1a", 0, 0, 0], ["Al", "1b", 0, 0, 0.5], ["Cr", "2d", "1/3", "2/3", 0.2688], ["O", "2d", "1/3", "2/3", 0.0453], ["O", "6i", 0.1635, 0.8365, 0.3424]], "relaxed_in": "r²SCAN", "starting_structure": "a guess, made by putting other elements into a known structure and scaling its cell"}, "values": {"band_gap_eV": 3.64, "gap_type": "direct", "valence_top_at": "Γ", "conduction_bottom_at": "Γ", "least_direct_gap_eV": 3.64, "band_gap_with_spin_orbit_eV": 3.64}, "ground_state": {"method": "r²SCAN", "program": "dft", "energy_above_hull_meV_per_atom": 0, "band_gap_eV": 2.58, "magnetic_order": "none"}, "notes_on_the_results": {"notes": ["Spin–orbit coupling doesn't change the gap in r²SCAN on this structure, and so is taken not to change HSE06's."]}, "run_times": {"this_property": ["HSE06 single point (12 atoms, 72 k-points): 20 s on 16 vCPUs (Intel Xeon).", "r²SCAN+SOC single point with band energies (12 atoms, 72 k-points, with a search for the band edges over many further k-points): 8 s on 16 vCPUs (AMD EPYC).", "Together these used 7.5 vCPU-minutes.", "Of these, the runs added for a study of the band edges with spin–orbit coupling (methods run: r²SCAN+SOC) used 2.1 vCPU-minutes.", "A calculation may also rest on runs that weren't added for it."]}}